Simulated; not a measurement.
{"formula": "Tl2HgI8", "space_group": "C2/m", "property": "orbital make-up of the electronic states", "method": {"name": "r²SCAN+rVV10, with Löwdin's projections of the states", "program": "our DFT code", "known_error": "In our tests on 61 crystals, our DFT code and VASP agreed within 0.05 eV on a centre and 1 point on a share nine times in ten, but another choice of orbitals often changes a share by 10 to 60% of itself, and typically moves a centre by 0.1 eV, or by 0.3 for an early metal's d and 0.7 for a metal's p."}, "notes": ["Our DFT code projects the states on free atoms' orbitals, made orthogonal by Löwdin's method, and our own script averages over energy, so counts and shares are approximate.", "A shell's centre is the mean energy of the middle 80% of its filled states, over all its element's atoms, and its marks are the means around their 10% and 90% points. Its count includes its share of the bonds, so a formally empty shell has one too.", "Energies are from the valence-band top, and states are counted down to −17 eV. A shell may have gaps between its marks, so its centre is a mean and needn't be a level. Weight in a distant band can pull a mark far out, and the centre too.", "The shares of the highest filled and the lowest empty state are means over any states that are degenerate with them. Those within 0.3 eV can differ, since a flatter band nearby can outweigh that state.", "The rest of the states lies in shells that aren't named, such as most elements' outer s, or in no orbital, as between the atoms. Most metals' empty p shells aren't projected on, so their neighbours' counts and shares take in part of that weight.", "These states are calculated without spin–orbit coupling, which would split Hg 5d, I 5p and Tl 6p.", "The remaining notes are on the crystal's structure and ground state.", "With spin–orbit coupling a gap in r²SCAN+rVV10 is usually too narrow, so it needn't be nearer the real one than the gap without."], "caution": "The crystal's structure or ground state is in some doubt; see the notes after the results.", "values": {"filled_shells": {"Hg 5d": {"electrons_per_atom": 10.0, "centre_eV": -6.18, "lower_mark_eV": -6.4, "upper_mark_eV": -5.6}, "Tl 6s": {"electrons_per_atom": 1.3, "centre_eV": -6.31, "lower_mark_eV": -11.5, "upper_mark_eV": -5.3}, "Tl 6p": {"electrons_per_atom": 1.6, "centre_eV": null, "lower_mark_eV": null, "upper_mark_eV": -1.6}, "I 5p": {"electrons_per_atom": 5.2, "centre_eV": -1.46, "lower_mark_eV": -3.6, "upper_mark_eV": -0.3}}, "shares_within_0.3_eV_of_the_valence_band_top_percent": {"I 5p": 97, "Hg 5d": 2, "the rest": 1}, "shares_within_0.3_eV_of_the_conduction_band_bottom_percent": {"I 5p": 59, "Tl 6s": 32, "Tl 6p": 1, "the rest": 7}, "shares_of_the_highest_filled_state_percent": {"I 5p": 97, "Hg 5d": 2, "the rest": 1}, "shares_of_the_lowest_empty_state_percent": {"I 5p": 57, "Tl 6s": 34, "Tl 6p": 1, "the rest": 8}}, "structure": {"cell": {"a": 15.171, "b": 8.483, "c": 7.143, "beta": 90.09}, "sites": [["Hg", "2a", 0, 0, 0], ["Tl", "4i", 0.1789, 0, 0.5942], ["I", "4i", 0.1853, 0, 0.2047], ["I", "4i", 0.3484, 0, 0.7342], ["I", "8j", 0.0744, 0.2479, 0.7504]], "relaxed_in": "r²SCAN+rVV10", "starting_structure": "a guess, made by putting other elements into a known structure and scaling its cell"}, "ground_state": {"method": "r²SCAN+rVV10", "program": "our DFT code", "energy_above_hull_meV_per_atom": 87, "magnetic_order": "none"}, "notes_on_the_results": {"notes": ["Part of Tl 6p lies far down, among the s bands, which pull its lower mark down to −12.4 eV, and can pull its centre too, which comes out at −4.82 eV, so neither is given as a value.", "The remaining notes are on the crystal's structure and ground state.", "The crystal's relaxation moved far from the starting structure.", "At its size, the gap in r²SCAN+rVV10 is typically 20 to 40% too narrow, by our tests, and can be under half the real one."]}, "run_times": {"this_property": ["Our DFT code, r²SCAN+rVV10 single point with density of states (11 atoms, 4×4×4 k-mesh, 8×8×8 k-mesh for the density of states): 4.3 min on 16 vCPUs (Intel Xeon)."]}}